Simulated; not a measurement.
{"formula": "Fr3AuPo", "space_group": "P6_3/m", "property": "orbital make-up of the electronic states", "method": {"name": "r²SCAN+rVV10, with Löwdin's projections of the states", "program": "our DFT code", "known_error": "In our tests on 61 crystals, our DFT code and VASP agreed within 0.05 eV on a centre and 1 point on a share nine times in ten, but another choice of orbitals often changes a share by 10 to 60% of itself, and typically moves a centre by 0.1 eV, or by 0.3 for an early metal's d and 0.7 for a metal's p."}, "notes": ["Our DFT code projects the states on free atoms' orbitals, made orthogonal by Löwdin's method, and our own script averages over energy, so counts and shares are approximate.", "A shell's centre is the mean energy of the middle 80% of its filled states, over all its element's atoms, and its marks are the means around their 10% and 90% points. Its count includes its share of the bonds, so a formally empty shell has one too.", "Energies are from the Fermi level, and states are counted down to −12 eV, or −17 for Po 6p. A shell may have gaps between its marks, so its centre is a mean and needn't be a level. Weight in a distant band can pull a mark far out, and the centre too.", "Densities of states are of both spins, and are converged to about 5%, except beside narrow peaks and in dips. Those at the Fermi level are averaged over about 0.1 eV, so beside a steep edge they take in its tail.", "The empty d shell of Fr isn't projected on, though those of Ca, Sr and Ba are. So the other atoms' figures take in part of that weight, and can read up to about a fifth higher than they would beside one of those three.", "These states are calculated without spin–orbit coupling, which would split Au 5d and Po 6p.", "The remaining notes are on the crystal's structure and ground state.", "Nearly all the compounds of Fr and Po from which the hull is built are copies of like elements' compounds, so a missing competing phase is likelier than usual."], "caution": "Some of these results are doubtful; see the notes after them.", "values": {"filled_shells": {"Au 5d": {"electrons_per_atom": 9.9, "centre_eV": -4.19, "lower_mark_eV": -5.3, "upper_mark_eV": -3.2}, "Po 6p": {"electrons_per_atom": 5.3, "centre_eV": -2.38, "lower_mark_eV": -2.8, "upper_mark_eV": -2.1}}, "states_at_the_fermi_level_per_eV_per_atom": 0.15, "mean_states_per_eV_per_atom_in_ranges_from_the_fermi_level": {"−1.5 to 0 eV": 0.07, "−0.3 to 0 eV": 0.15, "0 to 0.3 eV": 0.31, "0 to 1.5 eV": 0.65}, "shares_at_the_fermi_level_percent": {"Po 6p": 10, "Au 5d": 1, "the rest": 89}, "states_at_the_fermi_level_per_eV_per_atom_of_its_element": {"Au 5d": 0.008, "Po 6p": 0.08}}, "structure": {"cell": {"a": 10.271, "c": 5.443}, "sites": [["Fr", "6h", 0.3704, 0.0753, 0.25], ["Au", "2a", 0, 0, 0.25], ["Po", "2c", "1/3", "2/3", 0.25]], "relaxed_in": "r²SCAN+rVV10", "starting_structure": "a guess, made by putting other elements into another crystal's structure, with its cell estimated from like compounds, by learned potentials and a fit to DFT's volumes"}, "ground_state": {"method": "r²SCAN+rVV10", "program": "our DFT code", "energy_above_hull_meV_per_atom": 15, "magnetic_order": "none"}, "notes_on_the_results": {"notes": ["Within 1.5 eV of the Fermi level the density of states, per eV and atom and averaged over about 0.1 eV, is highest (1.30) at +1.35 eV. Within 1.5 eV of the Fermi level it is lowest (0.037) at −0.90 eV.", "The rest of the states lies in shells that aren't named, such as most elements' outer s, or in no orbital, as between the atoms. At the Fermi level it is so large that the named shells are a poor description. Most metals' empty p shells aren't projected on, so their neighbours' counts and shares take in part of that weight.", "The remaining notes are on the crystal's structure and ground state.", "The crystal's relaxation began in space group P2_1/m with 10 atoms in the primitive cell, and ended within 0.03 Å of the higher symmetry of space group P6_3/m.", "The ground state's bands, in r²SCAN+rVV10, touch or overlap only slightly, and that functional can close a real gap."]}, "run_times": {"this_property": ["Our DFT code, r²SCAN+rVV10 single point with density of states (10 atoms, 112 k-points, 768-point k-mesh for the density of states): 3.0 min on 16 vCPUs (Intel Xeon)."]}}